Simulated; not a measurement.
{"formula": "PbY2Si2S8", "space_group": "Cc", "property": "orbital make-up of the electronic states", "method": {"name": "r²SCAN, with Löwdin's projections of the states", "program": "our DFT code", "known_error": "In our tests on 61 crystals, our DFT code and VASP agreed within 0.05 eV on a centre and 1 point on a share nine times in ten, but another choice of orbitals often changes a share by 10 to 60% of itself, and typically moves a centre by 0.1 eV, or by 0.3 for an early metal's d and 0.7 for a metal's p."}, "notes": ["Our DFT code projects the states on free atoms' orbitals, made orthogonal by Löwdin's method, and our own script averages over energy, so counts and shares are approximate.", "A shell's centre is the mean energy of the middle 80% of its filled states, over all its element's atoms, and its marks are the means around their 10% and 90% points. Its count includes its share of the bonds, so a formally empty shell has one too.", "Energies are from the valence-band top, and states are counted down to −17 eV. A shell may have gaps between its marks, so its centre is a mean and needn't be a level. Weight in a distant band can pull a mark far out, and the centre too.", "The shares of the highest filled and the lowest empty state are means over any states that are degenerate with them. Those within 0.3 eV can differ, since a flatter band nearby can outweigh that state.", "The rest of the states lies in shells that aren't named, such as most elements' outer s, or in no orbital, as between the atoms. Most metals' empty p shells aren't projected on, so their neighbours' counts and shares take in part of that weight.", "The d shell of Y is wide enough to take in part of the neighbours' states, so its weight in the filled states can be too high.", "These states are calculated without spin–orbit coupling, which would split Pb 6p.", "The remaining notes are on the crystal's structure and ground state.", "The gap in r²SCAN is typically 20 to 30% too narrow, by our tests.", "With spin–orbit coupling a gap in r²SCAN is usually too narrow, so it needn't be nearer the real one than the gap without."], "values": {"filled_shells": {"Pb 6s": {"electrons_per_atom": 2.0, "centre_eV": -6.7, "lower_mark_eV": -8.2, "upper_mark_eV": -1.3}, "Pb 6p": {"electrons_per_atom": 1.4, "centre_eV": null, "lower_mark_eV": null, "upper_mark_eV": -1.0}, "Y 4d": {"electrons_per_atom": 1.6, "centre_eV": null, "lower_mark_eV": null, "upper_mark_eV": -0.8}, "Si 3p": {"electrons_per_atom": 2.2, "centre_eV": null, "lower_mark_eV": null, "upper_mark_eV": -2.8}, "S 3p": {"electrons_per_atom": 4.7, "centre_eV": -2.25, "lower_mark_eV": -4.9, "upper_mark_eV": -0.5}}, "shares_within_0.3_eV_of_the_valence_band_top_percent": {"S 3p": 88, "Y 4d": 4, "Pb 6s": 3, "Pb 6p": 2, "Si 3p": 1, "the rest": 3}, "shares_within_0.3_eV_of_the_conduction_band_bottom_percent": {"Y 4d": 46, "Pb 6p": 28, "S 3p": 8, "Si 3p": 2, "the rest": 16}, "shares_of_the_highest_filled_state_percent": {"S 3p": 88, "Pb 6s": 3, "Y 4d": 3, "Pb 6p": 2, "Si 3p": 1, "the rest": 3}, "shares_of_the_lowest_empty_state_percent": {"Y 4d": 44, "Pb 6p": 33, "S 3p": 5, "Si 3p": 1, "the rest": 17}}, "structure": {"cell": {"a": 15.165, "b": 9.055, "c": 10.011, "beta": 119.82}, "sites": [["Pb", "4a", 0, 0.0755, 0], ["Y", "4a", 0.1677, 0.4344, 0.4811], ["Y", "4a", 0.3227, 0.0994, 0.9919], ["Si", "4a", 0.0814, 0.2712, 0.7176], ["Si", "4a", 0.2546, 0.2346, 0.2622], ["S", "4a", -0.0002, 0.4095, 0.7865], ["S", "4a", -0.0007, 0.2713, 0.4734], ["S", "4a", 0.1015, 0.0616, 0.8237], ["S", "4a", 0.1077, 0.3223, 0.1796], ["S", "4a", 0.2306, 0.3514, 0.79], ["S", "4a", 0.2604, 0.0137, 0.1988], ["S", "4a", 0.3262, 0.2408, 0.5062], ["S", "4a", 0.3237, 0.3629, 0.1598]], "relaxed_in": "r²SCAN", "starting_structure": "a guess, made by putting other elements into another crystal's structure, and relaxing or resizing it with learned potentials"}, "ground_state": {"method": "r²SCAN", "program": "our DFT code", "energy_above_hull_meV_per_atom": 0, "magnetic_order": "none"}, "notes_on_the_results": {"notes": ["Part of Pb 6p lies far down, among the s bands, which pull its lower mark down to −11.9 eV, and can pull its centre too, which comes out at −3.51 eV, so neither is given as a value.", "Part of Y 4d lies far down, among the s bands, which pull its lower mark down to −11.7 eV, and can pull its centre too, which comes out at −3.28 eV, so neither is given as a value.", "Part of Si 3p lies far down, among the s bands, which pull its lower mark down to −12.4 eV, and can pull its centre too, which comes out at −6.89 eV, so neither is given as a value."]}, "run_times": {"this_property": ["Our DFT code, r²SCAN single point with density of states (26 atoms, 48 k-points, 448-point k-mesh for the density of states): 4.2 min on 16 vCPUs (Intel Xeon)."]}}